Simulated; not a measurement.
{"material": "F-43m HfPdSn(110) on F-43m GaN(110)", "family": "junctions of semiconductors and insulators", "design": {"substrate": "GaN F-43m", "film": "HfPdSn", "fit": 1}, "method": "One abrupt interface between two stoichiometric slabs in vacuum, at 0 K, with the film strained to the substrate. Indices are on the axes of each space group's standard setting. Each crystal was relaxed beforehand in r²SCAN+rVV10 in VASP. The learned potential PET-MAD ranked its faces and endings, and with D3 chose the arrangement, and but for magnetic metals and some other magnets set the film's thinning and inner displacements and each slab's far face, which DFT holds as they are. r²SCAN+rVV10 in our DFT code (PAW, 480 eV, dipole correction) relaxed up to 6 Å on each side of the interface, and the same atoms of each slab alone, for up to three pairs of endings. The values are those of the pair with the highest work of separation less the cost of its two cuts, which is the potential's less what the bare slabs gain in DFT. Band edges are those of the unstrained bulk crystals in HSE06, plus any spin–orbit shift from r²SCAN in VASP, lined up by the atoms' potentials in each slab's middle, and followed to the interface along any field there.", "check_against_measurements": {"summary": "The valence offsets were compared with published measurements on 103 pairs, whatever face was measured, and the conduction offsets on 40, many of them derived from measured gaps. They were 0.91 and 0.93 eV off (root mean square). Half of the valence offsets were within 0.38 eV, but 19 missed by over 1 eV, and the worst by 3.9 eV. Sorted afterwards, those with a face that is said to be made neutral by a partly filled plane, or with a warning of a field, did no better than predicting no change, and those with a gap of over 6 eV were about 1.2 eV off. The work and the dipole are unchecked. About a fifth of the library was added after this comparison: most of its magnets, ordered alloys and semimetals, every crystal of over 24 atoms, and those with Pr, Nd or a noble gas.", "properties": {"valence offset": {"bar": "missed, with a mean error in a change of 0.92 eV, against a bar of 0.35 and 1.76 for predicting no change", "least_change_taken_as_resolved": "0.95 eV"}, "conduction offset": {"bar": "missed, with a mean error in a change of 0.70 eV, against a bar of 0.35 and 1.42 for predicting no change", "least_change_taken_as_resolved": "0.95 eV"}}}, "known_limit": "Our DFT code often warns that a k-mesh, which is shifted off Γ, lacks the crystal's symmetry. For 107 bulk crystals with that warning, the HSE06 gaps were within 0.1 eV of VASP's. Its effect on the slabs is untested.", "warnings": ["Nothing tests how far the two crystals would react in time, or whether this interface could be grown. Other faces, endings or oxygen contents can give very different values."], "substrate": {"formula": "GaN", "space_group": "F-43m", "lattice_lengths_A": [4.497, 4.497, 4.497], "face": "(110)", "cells_in_the_ending": 1, "outer_planes_before_relaxing": "GaN, GaN at 1.6 Å", "on_the_relaxed_bare_face": "each element's outermost atom lies at a depth of 0.0 Å for N and 0.2 Å for Ga", "hse06_gap_eV": 3.0, "r2scan_rvv10_gap_without_spin_orbit_coupling_eV": 2.14, "spin_orbit_coupling_included": true, "bare_ionisation_energy_eV": 6.66, "bare_electron_affinity_eV": 3.66}, "film": {"formula": "HfPdSn", "space_group": "F-43m", "lattice_lengths_A": [6.301, 6.301, 6.301], "face": "(110)", "cells_in_the_ending": 1, "outer_planes_before_relaxing": "HfPdSn, HfPdSn at 2.2 Å", "on_the_relaxed_bare_face": "each element's outermost atom lies at a depth of 0.0 Å for Sn, 0.3 Å for Pd and 0.3 Å for Hf", "note": "The lattice lengths are the unstrained crystal's, and the bare levels the strained film's.", "hse06_gap_eV": 0.58, "r2scan_rvv10_gap_without_spin_orbit_coupling_eV": 0.48, "spin_orbit_coupling_included": true, "bare_ionisation_energy_eV": 4.69, "bare_electron_affinity_eV": 4.11}, "fit": "1 cell of HfPdSn(110) on 2 of GaN(110), with [1-10] along [001], in 28.6 Å² and 78 atoms; the film is strained by +0.9% and +0.9% in the plane and −0.6% along its normal", "values": {"valence_offset_eV": 1.78, "conduction_offset_eV": -0.64, "work_of_separation_J_per_m2": 2.66, "shortest_distance_across_A": 2.06, "interface_dipole_eV": -0.2, "alignment": "straddling (type I), with the lower conduction edge in HfPdSn and the higher valence edge in HfPdSn"}, "standard_errors": {}, "definitions": {"valence_offset_eV": "The film's valence edge less the substrate's.", "conduction_offset_eV": "The film's conduction edge less the substrate's.", "work_of_separation_J_per_m2": "The energy to part the interface into two relaxed slabs, with the film still strained.", "shortest_distance_across_A": "The shortest distance between an atom of the substrate and one of the film.", "interface_dipole_eV": "How far joining raises the film's levels against the substrate's, from where a common vacuum level puts them."}, "search": ["the learned potential PET-MAD, with D3's dispersion, relaxed 32 placings, and has a work of separation of 2.62 J/m² for this one", "GaN ends, before relaxing and in one cell of its face, in GaN, GaN at 1.6 Å", "HfPdSn ends, before relaxing and in one cell of its face, in HfPdSn, HfPdSn at 2.2 Å"], "other_endings": [], "bonding": "shortest distance across 2.06 Å (Hf–N, the film's atom first); contacts within 1.17 times their covalent radii and 0.7 Å of both atoms' shortest: Hf–N 3.5 per nm² at 2.06 Å, Sn–N 3.5 per nm² at 2.21 Å, Pd–Ga 3.5 per nm² at 2.44 Å", "structure": {"cell_A": [[0.0, 4.497, 0.0], [-6.359, 0.0, 0.0], [0.0, 0.0, 53.76]], "symbols": "Ga N Ga N Ga N Ga N Ga N Ga N Ga N Ga N Ga N Ga N Ga N Ga N Ga N Ga N Ga N Ga N Ga N Ga N Ga N Ga N Ga N Ga N Ga N Ga N Hf Pd Sn Hf Pd Sn Hf Pd Sn Hf Pd Sn Hf Pd Sn Hf Pd Sn Hf Pd Sn Hf Pd Sn Hf Pd Sn Hf Pd Sn", "substrate_atoms": 48, "positions_from_the_learned_potential_A": [[-1.59, 2.47, 7.25], [-6.36, 3.36, 7.03], [-3.18, 0.02, 8.58], [-1.59, 1.12, 8.62], [-1.59, 2.26, 10.24], [-3.18, 3.38, 10.21], [-3.18, 0.0, 11.8], [-1.59, 1.12, 11.8], [-1.59, 2.25, 13.39], [-3.18, 3.37, 13.39], [-0.0, 0.0, 14.98], [-1.59, 1.12, 14.98], [-1.59, 2.25, 16.57], [-0.0, 3.37, 16.57], [-3.18, 0.0, 18.16], [-1.59, 1.12, 18.16], [-1.59, 2.25, 19.74], [-3.18, 3.37, 19.75], [-3.18, 0.01, 21.32], [-1.59, 1.13, 21.34], [-1.6, 2.24, 22.92], [-3.19, 3.37, 22.92], [-3.2, 4.45, 24.5], [-1.62, 1.06, 24.45], [-4.77, 2.47, 7.25], [-3.18, 3.36, 7.03], [-6.36, 0.02, 8.58], [-4.77, 1.12, 8.62], [-4.77, 2.26, 10.24], [-6.36, 3.38, 10.21], [0.0, 0.0, 11.8], [-4.77, 1.12, 11.8], [-4.77, 2.25, 13.39], [0.0, 3.37, 13.39], [-3.18, 0.0, 14.98], [-4.77, 1.12, 14.98], [-4.77, 2.25, 16.57], [-3.18, 3.37, 16.57], [0.0, 0.0, 18.16], [-4.77, 1.12, 18.16], [-4.77, 2.25, 19.73], [-0.0, 3.37, 19.75], [-0.01, 0.01, 21.31], [-4.77, 1.12, 21.33], [-4.77, 2.26, 22.88], [-0.0, 3.36, 22.91], [-6.36, 4.45, 24.48], [-4.74, 1.18, 24.47], [-1.5, 3.95, 46.44], [-3.06, 1.7, 46.47], [-4.72, 3.95, 46.73], [-4.64, 1.7, 44.4], [-6.23, 3.95, 44.32], [-1.44, 1.7, 44.34], [-1.47, 3.94, 42.13], [-3.05, 1.7, 42.13], [-4.63, 3.94, 42.13], [-4.65, 1.7, 39.92], [-6.23, 3.94, 39.92], [-1.45, 1.7, 39.91], [-1.47, 3.94, 37.7], [-3.05, 1.7, 37.7], [-4.63, 3.94, 37.7], [-4.65, 1.7, 35.49], [-6.23, 3.94, 35.49], [-1.45, 1.7, 35.49], [-1.47, 3.94, 33.28], [-3.05, 1.7, 33.28], [-4.63, 3.94, 33.27], [-4.63, 1.7, 31.05], [-6.24, 3.95, 31.09], [-1.45, 1.7, 31.06], [-1.51, 3.95, 28.9], [-3.05, 1.69, 28.81], [-4.62, 3.93, 28.91], [-4.74, 1.65, 26.47], [-6.25, 3.86, 26.85], [-1.51, 1.75, 26.54]], "relaxed_positions_A": [[-1.59, 2.47, 7.25], [-6.36, 3.36, 7.03], [-3.18, 0.02, 8.58], [-1.59, 1.12, 8.62], [-1.59, 2.26, 10.24], [-3.18, 3.38, 10.21], [-3.18, 0.0, 11.8], [-1.59, 1.12, 11.8], [-1.59, 2.25, 13.39], [-3.18, 3.37, 13.39], [0.0, 0.0, 14.98], [-1.59, 1.12, 14.98], [-1.59, 2.25, 16.57], [0.0, 3.37, 16.57], [-3.18, 0.0, 18.16], [-1.59, 1.12, 18.16], [-1.61, 2.25, 19.75], [-3.2, 3.37, 19.75], [-3.21, 0.0, 21.35], [-1.63, 1.12, 21.34], [-1.67, 2.22, 22.95], [-3.23, 3.36, 22.91], [-3.29, 4.28, 24.65], [-1.7, 1.04, 24.5], [-4.77, 2.47, 7.25], [-3.18, 3.36, 7.03], [-6.36, 0.02, 8.58], [-4.77, 1.12, 8.62], [-4.77, 2.26, 10.24], [-6.36, 3.38, 10.21], [0.0, 0.0, 11.8], [-4.77, 1.12, 11.8], [-4.77, 2.25, 13.39], [0.0, 3.37, 13.39], [-3.18, 0.0, 14.98], [-4.77, 1.12, 14.98], [-4.77, 2.25, 16.57], [-3.18, 3.37, 16.57], [0.0, 0.0, 18.16], [-4.77, 1.12, 18.16], [-4.79, 2.25, 19.74], [-0.02, 3.37, 19.74], [-0.04, -0.01, 21.32], [-4.81, 1.11, 21.32], [-4.81, 2.25, 22.89], [-0.06, 3.34, 22.9], [-6.41, 4.49, 24.43], [-4.79, 1.16, 24.46], [-1.23, 4.05, 46.36], [-2.79, 1.8, 46.4], [-4.45, 4.04, 46.66], [-4.37, 1.79, 44.32], [-5.95, 4.04, 44.24], [-1.16, 1.79, 44.26], [-1.2, 4.04, 42.05], [-2.78, 1.79, 42.05], [-4.36, 4.04, 42.05], [-4.38, 1.79, 39.84], [-5.96, 4.04, 39.84], [-1.18, 1.79, 39.84], [-1.2, 4.04, 37.63], [-2.78, 1.79, 37.63], [-4.36, 4.04, 37.63], [-4.38, 1.79, 35.41], [-5.96, 4.04, 35.41], [-1.18, 1.79, 35.41], [-1.2, 4.04, 33.2], [-2.78, 1.79, 33.2], [-4.36, 4.04, 33.2], [-4.36, 1.79, 30.97], [-5.97, 4.04, 31.01], [-1.17, 1.79, 30.98], [-1.19, 4.04, 28.78], [-2.74, 1.78, 28.73], [-4.3, 4.04, 28.84], [-4.45, 1.78, 26.4], [-5.93, 3.95, 26.76], [-1.18, 1.79, 26.52]], "largest_force_eV_per_A": 0.07}, "run_times": ["structure search with the learned potential PET-MAD and D3 (78 atoms): 147 s on 16 vCPUs (AMD EPYC).", "r²SCAN+rVV10 potentials and edges of a bulk crystal in our DFT code, 2 runs (2 to 3 atoms): 6 to 12 s each on 16 vCPUs (AMD EPYC, Intel Xeon).", "HSE06 band edges of a bulk crystal in our DFT code, 2 runs (2 to 3 atoms): 4 to 8 s each on 16 vCPUs (AMD EPYC).", "r²SCAN+rVV10 relaxation of a slab in our DFT code, 3 runs (30 to 78 atoms): 51 to 750 s each on 16 vCPUs (AMD EPYC, Intel Xeon).", "r²SCAN+rVV10 single point of a slab in our DFT code, 3 runs (30 to 78 atoms): 29 to 254 s each on 16 vCPUs (AMD EPYC, Intel Xeon)."]}